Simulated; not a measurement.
{"series": "added HBr (1/4 for each (1×1) cell), on bare (001) faces of the class: oxide", "what_changes": "the material, and with it the slab's cell and thickness", "about": "These values are gathered from the members' own records, and the series may have further members that aren't given here. A pair of members is compared in the methods that have both. The methods disagree on it if two put it in opposite orders, each by more than any stated margin, and it's otherwise too close to tell if one is within that margin. Signs are counted likewise. A percentage is null where the mean size is within the margin. Agreement between methods doesn't show that they're right.", "quantities": [{"quantity": "the mean energy of HBr(g) → HBr(surface, split or whole), in eV", "methods_and_checks": ["r²SCAN+rVV10, on the lowest structures that a search on learned potentials and DFT's relaxations found. A mean or a change counts from the starting surface. RPBE, rev-vdW-DF2 and HSE06 are single points on the r²SCAN+rVV10 structures and lattice, and of those only rev-vdW-DF2 has dispersion. The cell keeps the untreated lattice, so a modified layer can be strained. Energies have no zero-point, thermal or spin–orbit terms, and none is a barrier. These values haven't been checked against measurements. The starting surface is a rearranged form, which a search with nothing added found below the surface as it was first made."], "members": [{"member": "a rearranged form of bare monoclinic HfO₂(001), at 0.9 per nm²", "note": "The added atoms lie on the surface, and break none of its back bonds. Still whole: 0 of the 1 HBr.", "r²SCAN+rVV10": -2.96, "RPBE": -1.92, "rev-vdW-DF2": -2.63, "HSE06": -2.51}, {"member": "a rearranged form of bare monoclinic ZrO₂(001), at 0.9 per nm²", "note": "The added atoms lie on the surface, and break none of its back bonds. Still whole: 0 of the 1 HBr.", "r²SCAN+rVV10": -2.89, "RPBE": -1.84, "rev-vdW-DF2": -2.57, "HSE06": -2.42}], "agreement": {"margin": 0.03, "all methods": {"on_each_member's_sign": {"agree": 2, "disagree": 0}, "on_each_pair's_order": {"agree": 1, "disagree": 0}}, "RPBE against r²SCAN+rVV10": {"on_each_member's_sign": {"agree": 2, "disagree": 0}, "on_each_pair's_order": {"agree": 1, "disagree": 0}, "mean_difference": 1.04, "mean_absolute_difference_as_percent_of_the_mean_size": 35.7, "mean_absolute_difference_in_changes_between_members_as_percent_of_their_mean_size": 14.3}, "rev-vdW-DF2 against r²SCAN+rVV10": {"on_each_member's_sign": {"agree": 2, "disagree": 0}, "on_each_pair's_order": {"agree": 1, "disagree": 0}, "mean_difference": 0.325, "mean_absolute_difference_as_percent_of_the_mean_size": 11.1, "mean_absolute_difference_in_changes_between_members_as_percent_of_their_mean_size": 14.3}, "HSE06 against r²SCAN+rVV10": {"on_each_member's_sign": {"agree": 2, "disagree": 0}, "on_each_pair's_order": {"agree": 1, "disagree": 0}, "mean_difference": 0.46, "mean_absolute_difference_as_percent_of_the_mean_size": 15.7, "mean_absolute_difference_in_changes_between_members_as_percent_of_their_mean_size": 28.6}}}, {"quantity": "the rise of the vacuum level over the slab's inside, in eV", "methods_and_checks": ["r²SCAN+rVV10, on the lowest structures that a search on learned potentials and DFT's relaxations found. A mean or a change counts from the starting surface. RPBE, rev-vdW-DF2 and HSE06 are single points on the r²SCAN+rVV10 structures and lattice, and of those only rev-vdW-DF2 has dispersion. The cell keeps the untreated lattice, so a modified layer can be strained. Energies have no zero-point, thermal or spin–orbit terms, and none is a barrier. These values haven't been checked against measurements. The starting surface is a rearranged form, which a search with nothing added found below the surface as it was first made."], "members": [{"member": "a rearranged form of bare monoclinic HfO₂(001), at 0.9 per nm²", "r²SCAN+rVV10": -0.28, "RPBE": -0.26, "rev-vdW-DF2": -0.29, "HSE06": -0.28}, {"member": "a rearranged form of bare monoclinic ZrO₂(001), at 0.9 per nm²", "r²SCAN+rVV10": -0.23, "RPBE": -0.21, "rev-vdW-DF2": -0.24, "HSE06": -0.24}], "agreement": {"margin": 0.03, "all methods": {"on_each_member's_sign": {"agree": 2, "disagree": 0}, "on_each_pair's_order": {"agree": 1, "disagree": 0}}, "RPBE against r²SCAN+rVV10": {"on_each_member's_sign": {"agree": 2, "disagree": 0}, "on_each_pair's_order": {"agree": 1, "disagree": 0}, "mean_difference": 0.02, "mean_absolute_difference_as_percent_of_the_mean_size": 7.8, "mean_absolute_difference_in_changes_between_members_as_percent_of_their_mean_size": 0.0}, "rev-vdW-DF2 against r²SCAN+rVV10": {"on_each_member's_sign": {"agree": 2, "disagree": 0}, "on_each_pair's_order": {"agree": 1, "disagree": 0}, "mean_difference": -0.01, "mean_absolute_difference_as_percent_of_the_mean_size": 3.9, "mean_absolute_difference_in_changes_between_members_as_percent_of_their_mean_size": 0.0}, "HSE06 against r²SCAN+rVV10": {"on_each_member's_sign": {"agree": 2, "disagree": 0}, "on_each_pair's_order": {"agree": 1, "disagree": 0}, "mean_difference": -0.005, "mean_absolute_difference_as_percent_of_the_mean_size": 2.0, "mean_absolute_difference_in_changes_between_members_as_percent_of_their_mean_size": 20.0}}}]}